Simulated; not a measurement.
{"property": "segregation of a dopant, solute or vacancy to a planar fault", "host": "GaAs", "host_structure": "zinc-blende", "fault": "coherent twin boundary on (1 1 1)", "guest": "C on a site of As, at a charge of −1", "series": ["Guests on sites of As at the coherent twin boundary on (1 1 1) in zinc-blende GaAs"], "definition": "A segregation energy is that of the cell with the guest at a site, less that with it at the reference, 7.8 Å from the fault's middle. A negative one means that the fault binds the guest. The twin is a rotated one, which keeps the crystal's polarity. The cell has a uniform background of opposite charge, and no free carriers. The record is for this charge alone, which needn't be the stable one. The fault is polar: in r²SCAN an electron's potential energy steps by +0.001 eV across it, as the height rises towards the cation face. So a negative guest lies 0.001 eV higher anywhere above the fault, until free carriers screen the step. Its energies are shifted to count from the crystal on the other side, with the repeated cell's own field taken out. Every method takes r²SCAN's step, so they agree more than they otherwise would. ", "method": "r²SCAN in VASP 6.6.1, with plane waves and PAW, in a fixed periodic cell of 240 sites, in which the faults lie 16 Å apart and the guest 13.9 Å from its images. The learned potential PET-MAD, which knows no charge, relaxed 20 starts, with the guest or its neighbours pushed off each site. r²SCAN relaxed every atom, from each ideal site, shaken and without symmetry. It took the PAW files As, Ga and C, and our own optimiser moved the atoms. Any Bader charges are critic2's, on VASP's grid, and any moments are within the PAW spheres. The plane waves had a cutoff of 500 eV, with Gaussian smearing of 0.01 eV, and energies are taken to zero width. The k-mesh was 2×2×1, shifted off Γ. Each final structure was run with and without spin, unless it had closed shells and a gap of over 0.4 eV, and the lower state kept. HSE06 and PBEsol repeated the main sites as single points on r²SCAN's structures, at 500 and 500 eV. The structures were scaled by 1.002 for PBEsol, which brings the pure host to that functional's own volume. HSE06 began from r²SCAN's spin, at the one k-point (¼, ¼, ¼) and with a coarser grid for the orbitals, and its energies add r²SCAN's change from those to its own mesh and grid. There is no spin–orbit coupling, and no vibration or temperature. Neighbours are listed out to 3.00 Å, or to 1.22 times the nearest one's distance if that is more. The clean fault's and the perfect crystal's values are from smaller cells, with their own meshes and cutoffs. VASP's warning BRMIX is harmless where it comes from starting a charged cell with neutral atoms' densities.", "known_errors": "No segregation energy has been checked against a measurement. Wider or longer cells moved ten guests' energies by 0.003 eV (3%) on average, and at most by 0.019. A search with about three times the starts, and harder shakes, changed one of 32 cases drawn at random by over 0.01 eV: an interstitial H, by 0.08. None of those guests had a lone pair. Any checks and tests that are quoted were made in another program, our DFT code, on like cells. On 33 cases in semiconductors, the two programs' segregation energies differed on average by 0.005 eV (2%) in r²SCAN and 0.004 (2%) in HSE06, and at most by 0.04 of 1.5 eV.", "segregation_energy_on_the_site_nearest_the_fault's_middle_eV": {"r2SCAN": 0.047, "HSE06": 0.038, "PBEsol": 0.039}, "agreement": "The methods agree on the sign. They span 0.009, or 22% of their mean size.", "lowest_site_near_the_fault": {"height_ang": 4.51, "segregation_energy_eV": {"r2SCAN": 0.003, "HSE06": 0.003, "PBEsol": 0.002}}, "sites": [{"height_ang": 1.23, "segregation_energy_eV": {"r2SCAN": 0.047, "HSE06": 0.038, "PBEsol": 0.039}, "r2SCAN": {"without_the_guest": {"stacking": "hexagonal", "neighbours_ang": "3 Ga at 2.456, 1 Ga at 2.469"}, "neighbours_ang": "3 Ga at 2.050, 1 Ga at 2.057", "move_off_the_site_ang": 0.0, "bader_charge_e": -1.3, "gap_on_a_mesh_that_misses_the_band_edges_eV": 1.65}}, {"height_ang": -2.06, "segregation_energy_eV": {"r2SCAN": 0.017, "HSE06": 0.015, "PBEsol": 0.017}, "r2SCAN": {"without_the_guest": {"stacking": "cubic", "neighbours_ang": "4 Ga at 2.457"}, "neighbours_ang": "2 Ga at 2.049, 2 Ga at 2.052", "move_off_the_site_ang": 0.0, "bader_charge_e": -1.3, "gap_on_a_mesh_that_misses_the_band_edges_eV": 1.67}}, {"height_ang": 4.51, "segregation_energy_eV": {"r2SCAN": 0.003, "HSE06": 0.003, "PBEsol": 0.002}, "r2SCAN": {"without_the_guest": {"stacking": "cubic", "neighbours_ang": "4 Ga at 2.455"}, "neighbours_ang": "4 Ga at 2.050", "move_off_the_site_ang": 0.01, "bader_charge_e": -1.3, "gap_on_a_mesh_that_misses_the_band_edges_eV": 1.65}}, {"height_ang": -5.33, "segregation_energy_eV": {"r2SCAN": -0.002}, "r2SCAN": {"without_the_guest": {"stacking": "cubic", "neighbours_ang": "4 Ga at 2.456"}, "neighbours_ang": "4 Ga at 2.050", "move_off_the_site_ang": 0.0, "bader_charge_e": -1.3, "gap_on_a_mesh_that_misses_the_band_edges_eV": 1.67}}, {"height_ang": 7.78, "role": "the reference", "stands_at_eV": 0.001, "r2SCAN": {"without_the_guest": {"stacking": "cubic", "neighbours_ang": "4 Ga at 2.456"}, "neighbours_ang": "4 Ga at 2.050", "move_off_the_site_ang": 0.0, "bader_charge_e": -1.3, "gap_on_a_mesh_that_misses_the_band_edges_eV": 1.67}}], "clean_fault_r2SCAN": {"energy_mJ_per_m2": 24.1, "expansion_along_the_normal_ang": 0.014, "volume_for_each_site_ang3": 22.83}, "perfect_crystal_r2SCAN": {"space_group": "F-43m (216)", "unstrained_cell_to_which_the_indices_refer": {"a_ang": 5.672, "b_ang": 5.672, "c_ang": 5.672, "alpha": 90.0, "beta": 90.0, "gamma": 90.0}, "bulk_modulus_at_fixed_shape_and_sites_GPa": 74, "unstrained_gap_on_its_own_denser_mesh_eV": 0.98}, "structures_r2SCAN": {"about": "The atoms are those nearest the guest, in Å from it, with z along the fault's normal.", "cell_ang": [[12.032, -6.947, 0.0], [0.0, 13.893, 0.0], [0.0, 0.0, 32.775]], "at_a_height_of_1.23_ang": ["C 0.000 0.000 0.000", "Ga 1.674 0.967 0.679", "Ga 0.000 -1.934 0.679", "Ga -1.675 0.966 0.679", "Ga 0.000 0.000 -2.057", "As 1.965 1.135 3.176", "As 0.000 -2.268 3.176", "As -1.964 1.134 3.176", "As 1.962 3.387 0.010", "As 3.914 0.005 0.010", "As -1.952 -3.392 0.010", "As 1.953 -3.392 0.010", "As -3.914 0.005 0.010", "As -1.962 3.387 0.010", "As 1.948 1.125 -3.206", "As 0.000 -2.250 -3.207", "As -1.949 1.125 -3.207"], "at_the_reference": ["C 0.000 0.000 0.000", "Ga 0.000 0.001 -2.048", "Ga 1.676 0.968 0.679", "Ga 0.000 -1.936 0.679", "Ga -1.676 0.968 0.679", "As -1.945 -1.122 -3.190", "As 1.946 -1.122 -3.190", "As 0.000 2.248 -3.190", "As 1.965 1.134 3.178", "As 0.000 -2.269 3.178", "As -1.965 1.134 3.178", "As -1.949 -3.395 0.011", "As -3.915 0.010 0.011", "As 1.966 3.386 0.010", "As 3.916 0.010 0.011", "As 1.950 -3.396 0.011", "As -1.966 3.387 0.011"]}, "run_times": ["r²SCAN relaxation of the perfect crystal, in VASP (2 atoms): 119 s on 16 vCPUs (AMD EPYC).", "r²SCAN relaxation of a fault, with single points of it and of the perfect crystal, in VASP, 2 runs (20 to 44 atoms): 1,407 to 1,869 s each on 32 vCPUs (AMD EPYC).", "a search of a guest's sites and forms on the learned potential PET-MAD (240 atoms): 117 s on 16 vCPUs (AMD EPYC).", "r²SCAN runs of the wide cell without a guest, in VASP, 2 runs (240 atoms): 1,785 to 3,618 s each on 32 vCPUs (AMD EPYC).", "r²SCAN relaxation and single point of a guest at one site, in VASP, 5 runs (240 atoms): 4,978 to 9,238 s each on 32 vCPUs (AMD EPYC).", "HSE06 single points on r²SCAN's structures, in VASP, 4 runs (240 atoms): 8,738 to 9,001 s each on 32 vCPUs (AMD EPYC).", "PBEsol search for the perfect crystal's volume, in VASP (2 atoms): 22 s on 16 vCPUs (Intel Xeon).", "PBEsol single points on r²SCAN's structures, in VASP, 4 runs (240 atoms): 838 to 1,130 s each on 32 vCPUs (AMD EPYC, Intel Xeon)."]}